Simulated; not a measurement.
{"property": "binding of a point defect to a dislocation", "host": "Mo", "host_structure": "bcc", "dislocation": "1/2⟨111⟩ edge dislocation", "burgers_vector": "1/2⟨111⟩, 2.71 Å long", "line": "⟨112⟩", "glide_plane": "{110}", "defect": "Bi in place of Mo", "series": ["Substitutes for Mo, and its vacancy, at the 1/2⟨111⟩ edge dislocation in Mo, by defect", "Bi in place of Mo at the dislocations of Mo, by dislocation", "Substitutional Bi at the 1/2⟨111⟩ edge dislocation in bcc elements, by host"], "definition": "The defect's energy in the perfect crystal less that at its best place found at the core, each over the same cell without it, so that a positive value means attraction. The defect is defined by the atoms added and removed, and may take any shape.", "cell": "A periodic cell of 609 atoms, 7.7 Å long along the line, has two straight dislocations of opposite sign. Each lies 24 Å from the nearest other, and the cell was strained to cancel its mean normal stresses across the line, which leaves shear stresses of up to 0.1 GPa. One dislocation takes the defect.", "method": "Plane-wave PAW DFT in our DFT code, at 0 K, with no vibrations or spin–orbit coupling. Every run has a cutoff of 330 eV (the middle of its fade, and below the program's default for many elements) and Gaussian smearing of 0.25 eV. PBEsol relaxed the structures, at its own lattice. The values in r²SCAN and RPBE are single points on those, scaled to each one's own volume. Each supercell's energy follows our DFT code's search for lower electronic states, magnetic ones included. The reference is a perfect supercell of 216 atoms with the same length along the line. Forces are under 0.02 eV/Å, with the atoms over 11 Å across the line from the defect held, on a 1×1×2 k-mesh that is shifted by a quarter step. Half-shifted meshes of 2×2×8 and 3×3×8 in the two cells, run from the same moments with no new search, change PBEsol's binding by +0.11 eV, which is added to each method's value. They also decide between places within 0.08 eV.", "search": "At the core the learned potential PET-MAD made 48 relaxations, from unlike sites and from random leaps. DFT relaxed 5 structures: the lowest of those and some sites picked for their strain or bonding. The perfect crystal was searched likewise, with 1 in DFT.", "known_errors": "This kind of calculation narrowly missed its check against measurements. r²SCAN gave 9 of 13 bindings within a factor of 1.5 (median error 18%), while H in Al, N in Fe, O in Ta and Ag in Al were 36 to 70% too weak. Differences between like cases had 13 of 16 signs right, but a median error of 53%, where 50% was allowed. That covers only the hosts Al, Fe, Ni, Cu, Ag, Ta and W. In a test with embedded-atom potentials, this cell bound a vacancy 6% more strongly in W and 2% more strongly in Fe than a cell over twice as wide. In 5 DFT repeats, a line at least half as long again changed the binding by 0.015 eV (3%) on average. In 11 random cases, a search twice as wide and from another seed changed none by over 0.03 eV (3%). On nine bindings in Al, Cu, Mo and W, eight of them in smaller cells, r²SCAN in VASP differed by 0.012 eV (2%) on average, and by at most 0.035 eV (9%). On 27 in Al, Nb and Ta it differed by 0.029 eV (4%) on average, and most for Fe, whose moments differed too: by 0.12 eV (14%) in Ta, and by 0.23 eV in Nb, where our DFT code found no binding. In 58 tests of r²SCAN, PBEsol and RPBE on small cells, these settings gave forces within 0.5% of those at 600 eV with the default cores.", "binding_energy_eV": {"PBEsol": 1.77, "r²SCAN": 1.85, "RPBE": 1.79}, "agreement": "All find attraction. They span 0.08 eV, or 4% of their mean size.", "by_place": {"about": "PBEsol's binding at each unlike place that it relaxed, on the relaxations' mesh, plus the finer meshes' change of the best place's binding. So the other rows can be 0.1 eV off.", "columns": ["x from the core's middle (Å)", "y", "the clean site's volume (% over the crystal's)", "nearest atoms", "binding (eV)"], "rows": [[0.3, 1.7, 15.5, "14 Mo at 2.78–3.41 Å", 1.77], [-0.7, 1.7, 15.0, "14 Mo at 2.78–3.43 Å", 1.75], [-1.8, -0.4, -2.7, "11 Mo at 2.60–3.19 Å", 0.09], [-4.7, -13.9, 0.0, "14 Mo at 2.80–3.18 Å", 0.01, "between the dislocations"], [-0.2, -2.8, -4.9, "14 Mo at 2.69–3.11 Å", -0.47]]}, "structures_in_PBEsol": {"about": "Of the main states. Atoms are given in Å from the guest, with z along the line, and at the core y normal to {110}. The crystal's nearest neighbours are 2.71 Å apart. A Löwdin charge depends on its basis, and suits only a comparison of the two places.", "clean_core": {"atoms_unlike_the_crystal's_by_common_neighbour_analysis_in_7.67_ang_of_line": {"other": 12}}, "at_the_core": {"ang_from_the_core's_middle": 1.8, "side": "away from the extra half-plane (stretched)", "clean_site's_Voronoi_volume_percent_over_the_crystal's": 15.5, "nearest_atoms": "14 Mo at 2.78–3.41 Å", "ang_off_its_site": 0.11, "host_atoms_that_moved_over_0.3_bonds": 0, "Lowdin_charge_e": -0.08, "moment_added_to_the_cell_muB": 0.0, "atoms": ["Bi 0.00 0.00 0.00", "Mo 0.39 -2.42 1.31", "Mo -0.43 -2.42 -1.30", "Mo 1.05 2.20 -1.34", "Mo -1.05 2.20 1.35", "Mo -1.31 -0.03 -2.64", "Mo 1.31 -0.02 2.64", "Mo -2.01 2.15 -1.29", "Mo 2.02 2.16 1.30", "Mo 3.28 0.08 0.04", "Mo -3.29 0.07 -0.04", "Mo 2.05 -2.32 -1.24", "Mo -2.09 -2.33 1.25", "Mo 2.28 0.04 -2.53", "Mo -2.29 0.03 2.53", "Mo 2.87 -2.23 1.31", "Mo -2.91 -2.25 -1.31"]}, "in_the_perfect_crystal": {"nearest_atoms": "14 Mo at 2.80–3.15 Å", "ang_off_its_site": 0.0, "host_atoms_that_moved_over_0.3_bonds": 0, "Lowdin_charge_e": 0.0, "moment_added_to_the_cell_muB": 0.0, "atoms": ["Bi 0.00 0.00 0.00", "Mo -0.95 0.00 -2.63", "Mo 0.95 0.00 2.64", "Mo -0.93 2.29 1.32", "Mo 0.93 -2.29 -1.32", "Mo 0.94 2.29 -1.32", "Mo -0.94 -2.29 1.32", "Mo -2.81 0.00 -0.01", "Mo 2.81 0.00 0.01", "Mo -1.82 0.00 2.55", "Mo 1.82 0.00 -2.55", "Mo -1.82 2.23 -1.29", "Mo 1.82 -2.23 1.28", "Mo 1.82 2.23 1.28", "Mo -1.82 -2.23 -1.28"]}}, "run_times": ["PBEsol relaxation of the host alone in the dipole's cell, with a search for lower electronic states, in our DFT code (609 atoms): 185 s on one H200.", "a search of a defect's sites and shapes, with the learned potential PET-MAD, 2 runs (216 to 609 atoms): 48 to 97 s each on 16 vCPUs (Intel Xeon).", "PBEsol relaxation of the defect in the dipole's cell, with a search for lower electronic states, in our DFT code, 4 runs (609 atoms): 155 to 173 s each on one H200.", "PBEsol relaxation of the defect in the dipole's cell, with a search for lower electronic states, in our DFT code (609 atoms): 168 s on one H100.", "PBEsol single point of the host alone in the dipole's cell, on a finer mesh, in our DFT code (609 atoms): 98 s on one H100.", "PBEsol single point of the defect in the dipole's cell, on a finer mesh, in our DFT code, 2 runs (609 atoms): 85 to 87 s each on one H200.", "r²SCAN single point of the defect in the dipole's cell, with a search for lower electronic states, in our DFT code (609 atoms): 342 s on one H100.", "r²SCAN single point of the host alone in the dipole's cell, with a search for lower electronic states, in our DFT code (609 atoms): 339 s on one H100.", "RPBE single point of the defect in the dipole's cell, with a search for lower electronic states, in our DFT code (609 atoms): 164 s on one H200.", "RPBE single point of the host alone in the dipole's cell, with a search for lower electronic states, in our DFT code (609 atoms): 151 s on one H200.", "PBEsol relaxation of the host alone in the perfect supercell, with a search for lower electronic states, in our DFT code (216 atoms): 730 s on 16 vCPUs (AMD EPYC).", "PBEsol relaxation of the defect in the perfect supercell, with a search for lower electronic states, in our DFT code (216 atoms): 1,278 s on 16 vCPUs (AMD EPYC).", "PBEsol single point of the host alone in the perfect supercell, on a finer mesh, in our DFT code (216 atoms): 25 s on one H200.", "PBEsol single point of the defect in the perfect supercell, on a finer mesh, in our DFT code (216 atoms): 27 s on one H200.", "r²SCAN single point of the defect in the perfect supercell, with a search for lower electronic states, in our DFT code (216 atoms): 1,961 s on 16 vCPUs (AMD EPYC).", "r²SCAN single point of the host alone in the perfect supercell, with a search for lower electronic states, in our DFT code (216 atoms): 1,361 s on 16 vCPUs (AMD EPYC).", "RPBE single point of the defect in the perfect supercell, with a search for lower electronic states, in our DFT code (216 atoms): 1,313 s on 16 vCPUs (AMD EPYC).", "RPBE single point of the host alone in the perfect supercell, with a search for lower electronic states, in our DFT code (216 atoms): 723 s on 16 vCPUs (AMD EPYC)."]}